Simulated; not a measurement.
{"series": "Local modes of N_i–O_i(-1) across hosts", "what_changes": "the host", "about": "These values are gathered from the members' own records, and the series may have further members that aren't given here. A pair of members is compared in the methods that have both. The methods disagree on it if two put it in opposite orders, each by more than any stated margin, and it's otherwise too close to tell if one is within that margin. Signs are counted likewise. A percentage is null where the mean size is within the margin. Agreement between methods doesn't show that they're right.", "quantities": [{"quantity": "the harmonic wavenumber of the highest local vibrational mode of the defect's light atoms and their neighbours, in cm⁻¹", "methods_and_checks": ["Plane-wave PAW DFT in VASP, by finite displacements, in cells of 64 to 224 sites. Each method relaxes the defect itself, on one fixed lattice. A mode counts as local only outside the host's phonon bands, so a defect with none may still vibrate faster than one whose mode lies in a gap between them. Another method's value is for the mode that is highest in r²SCAN, though it may not be that method's own highest. It's r²SCAN's value times their ratio, which may be from a smaller cell or fewer k-points. A small v is a vacancy. For modes of heavier atoms, r²SCAN passed a check against 45 measured lines in semiconductors, with none in an oxide. It found no mode for one. Its harmonic values of the rest were 2.0% off on average and 9% at worst, and its changes between defects in one host were 8% off, with the right sign in 269 of the 270 that were over 3%. HSE06 was about 2% off, and PBEsol and RPBE 3 to 4% too low."], "members": [{"member": "4H-SiC", "note": "In r²SCAN it lies 33% above the host's phonon bands. The light atom with the largest share is N (63%), which is nearest to C at 1.42 Å and Si at 1.68 Å.", "r²SCAN": 1271.0, "HSE06": 1300.0, "PBEsol": 1255.0, "RPBE": 1249.0}, {"member": "silicon", "note": "In r²SCAN it lies 97% above the host's phonon bands. The light atom with the largest share is O (76%), which is nearest to Si at 1.64 Å and Si at 1.65 Å.", "r²SCAN": 1022.0, "HSE06": 1037.0, "PBEsol": 983.0, "RPBE": 981.0}], "agreement": {"margin": 10.0, "all methods": {"on_each_member's_sign": {"agree": 2, "disagree": 0}, "on_each_pair's_order": {"agree": 1, "disagree": 0}}, "HSE06 against r²SCAN": {"on_each_member's_sign": {"agree": 2, "disagree": 0}, "on_each_pair's_order": {"agree": 1, "disagree": 0}, "mean_difference": 22.0, "mean_absolute_difference_as_percent_of_the_mean_size": 1.9, "mean_absolute_difference_in_changes_between_members_as_percent_of_their_mean_size": 5.6}, "PBEsol against r²SCAN": {"on_each_member's_sign": {"agree": 2, "disagree": 0}, "on_each_pair's_order": {"agree": 1, "disagree": 0}, "mean_difference": -27.5, "mean_absolute_difference_as_percent_of_the_mean_size": 2.4, "mean_absolute_difference_in_changes_between_members_as_percent_of_their_mean_size": 9.2}, "RPBE against r²SCAN": {"on_each_member's_sign": {"agree": 2, "disagree": 0}, "on_each_pair's_order": {"agree": 1, "disagree": 0}, "mean_difference": -31.5, "mean_absolute_difference_as_percent_of_the_mean_size": 2.7, "mean_absolute_difference_in_changes_between_members_as_percent_of_their_mean_size": 7.6}}}]}